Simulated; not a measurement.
{"film": "amorphous In–Zn oxide (In:Zn = 1:3)", "defect": "an added N₂ molecule", "series": "N₂ molecules in amorphous In–Zn oxide (In:Zn = 1:3), from site to site", "method": "Plane-wave PAW DFT in our DFT code, at the one k-point (¼, ¼, ¼) and at the film's own fixed lattice. r²SCAN found the structures, with the middle of a smooth cutoff at 330 eV in the searches and then at 540 eV. HSE06, DD-PBE0 and HISS are single points at those structures, at 510 eV. DD-PBE0 has 1/ε∞ = 0.252 of exact exchange, by the film's calculated ε∞, and HISS is a double range-separated hybrid. An even number of electrons was relaxed without spin, and then tested for a lower magnetic state in r²SCAN, but not in the hybrids. \"HSE06, relaxed\" is no single point, but has each structure converged again in HSE06. At each charge DFT relaxed starting structures about the site. Where a first round of those gave a form of the wanted sort, with an even number of electrons, a learned potential proposed more. The lowest form of that sort was taken, which needn't be the lowest in the cell. Where hops were searched, it then settled, step by step, into any lower minimum that it reaches with its charge kept, either over less than 0.2 eV or, if that minimum is no hop away, by a way no higher than its lowest hop. The film wasn't annealed about it. Only whole, neutral N₂ was searched. The first starts lay within about 3.5 Å of the chosen O, and were followed wherever they relaxed to. No dispersion correction was added, which would lower a molecule's energy in the film. Its turning and rattling are treated as harmonic vibrations, which is crude in a wide void. A hop moves the defect by over 1.5 Å, or changes which anions are bonded to each other. It keeps its charge all the way, and in r²SCAN has a barrier back of at least 0.15 eV. Ways on which the charge leaves for a band weren't aimed at, and don't count. A hop may only cross the void that it's in, and leaving that can take several times as much, so the lowest doesn't show how mobile it is. It starts beside its cell's widest void, so the barriers to leaving that are probably higher than those between narrower places. A hop's barrier is r²SCAN's highest saddle over the start, with no zero-point energy or correction for images. Where it has several, those within 0.1 eV of that one were tested too, and some lower ones, as where its prefactor is large. Its rate adds the waiting time over any of them that lengthens the wait by a quarter or more in some method. An untested one may still be the slowest. A rate is along that one way, and counts no time in any minimum but the start. A hop's end may fall further. A single hop may be undone, so these aren't the activation energies of diffusion. Climbing-image nudged elastic bands (NEBs) ran towards the likeliest neighbouring minima. A saddle was sought at each hump, and any that converged was relaxed down both sides, until saddles, or NEBs with no hump, joined the two ends, or a few rounds had run. The lowest hops found are given, with each sort of end in turn. Rates are from harmonic transition-state theory with quantum modes and no thermal expansion, times Skodje and Truhlar's tunnelling factor for a parabolic barrier. A prefactor is one saddle's rate divided by exp(−barrier/kT), so it includes the zero-point energy, which the barrier leaves out. Every method's rate has r²SCAN's prefactor, in which any other mode within 15 cm⁻¹ of zero counts as 15. The modes are the whole cell's, at the lower cutoff. Structures and charges are r²SCAN's. A way that was still unjoined after a few rounds of NEBs was dropped, unless those put it under every joined hop, in which case more were run. In, Ga and Zn count as bonded to O, F or N within 2.65, 2.35 and 2.5 Å, and to Cl within 0.35 more. Two anions are bonded within 2.1 Å, or 2.3 with Cl. A metal's count of O leaves out an added O₂. Its bond to O is broken or made if it passes that length by 0.15 Å on both sides.", "film's_making": "The film is modelled by 7 cubic, periodic and stoichiometric cells of 153 atoms, with no surface and no hydrogen of their own. A learned potential cooled each from a melt, at 30 K/ps from 1,900 to 700 K, at no pressure. Most compositions were cooled more slowly, but those like this one then tend to crystallise. 3 more of this film's cells were dropped for beginning to crystallise. r²SCAN relaxed the cells to zero pressure, though a cube keeps a shear stress of about 1 GPa, and aged them: it put a vacancy (neutral, and +2) or a proton at each O, or a hydride beside each metal atom, relaxed, undid that and relaxed again, and kept any form that was over 0.04 eV lower with no O–O or metal–metal bond. A wider search can still find lower ones. A sputtered or ALD film isn't made so, and its structure may differ.", "known_errors": "At 14 sites of seven such defects in two compositions, r²SCAN's search was repeated with about twice the starts and paths. Two, of F and Cl in an O's place, found lower starts and hadn't ended. Of the others' 14 lowest barriers, eight stayed within 0.05 eV, and six fell, by 3 to 23%, so a lower hop is often missed. Converged again in cells four times as large, in r²SCAN at the lower cutoff, 13 barriers moved by 0.06 eV (root mean square; 4% of their mean), and one of them by about 20%. Another, which moves 26 atoms, didn't converge there. At the same structures, 94 r²SCAN barriers, none of them O₂'s, differed in VASP by 0.05 eV (root mean square; 4% of their mean), and the oxide ion's by 9%. Against the RPA at the same structures, 131 barriers of F, Cl, N₂ and the oxide ion differed by 8% in r²SCAN, 4% in HSE06, 5% in DD-PBE0 and 14% in HISS (root mean squares, over their mean of 1.3 eV). These defects' prefactors weren't tested, and nor was the harmonic approximation.", "lab_check": "We know of no measured barrier or rate that is surely this defect's, so these values are unchecked.", "cell": {"atoms": "In18 Zn54 O81", "side_Å": 12.36, "film's_density_g/cm³": 6.03}, "site": "cell 4, site 146, an O that was chosen beside its cell's widest void", "charges": [{"charge": "0", "start": {"it_is": "an N₂ molecule", "bonds": ["N–N at 1.096 Å"], "its_anions": [{"atom": "N", "its_metals_(and_how_many_O_each_has)": "In at 2.47 Å (5 O)", "Bader_charge_e": -0.05}, {"atom": "N", "its_metals_(and_how_many_O_each_has)": "Zn at 2.18 Å (3 O)", "Bader_charge_e": -0.06}]}, "search": "48 relaxations at neighbouring places, 30 NEBs and 23 saddles, some of which may be the same", "hops": [{"hop": "N₂ moves to another place", "its_move_Å": 1.54, "saddles_on_the_way": 5, "film's_change": {"furthest_move": "Zn by 1.90 Å", "move_over_0.5_Å": "4 Zn, 2 N, 5 O and 1 In", "bonds_broken": "1 In–O and 5 Zn–O", "bonds_made": "5 Zn–O"}, "saddle": {"its_unstable_mode_moves_most": "Zn", "bonds": ["N–N at 1.101 Å"], "its_anions": [{"atom": "N", "its_metals_(and_how_many_O_each_has)": "Zn at 2.45 Å (4 O)", "Bader_charge_e": -0.09}, {"atom": "N", "its_metals_(and_how_many_O_each_has)": "none", "Bader_charge_e": -0.06}], "moving_O's_metals": "Zn at 1.98 Å (4 O), Zn at 2.00 Å (4 O), Zn at 2.00 Å (4 O)", "atoms_within_3.5_Å_of_the_moving_O_xyz": "O 0.00 0.00 0.00; Zn 0.95 -0.96 1.46; Zn -1.04 -1.29 -1.13; Zn 0.41 1.16 -1.58; Zn -0.98 1.62 2.08; O -2.02 -2.08 0.36; Zn -2.86 -0.37 0.77; O -1.21 2.22 -1.63; N 0.76 2.94 0.15; O 1.86 -2.54 0.54; O 0.11 -2.39 -2.20; O 2.03 0.22 2.62; O 2.37 1.79 -1.66; O -2.41 0.59 2.40; Zn -2.79 1.12 -1.77", "imaginary_wavenumber_cm⁻¹": 73}, "end": {"it_is": "an N₂ molecule", "bonds": ["N–N at 1.099 Å"], "its_anions": [{"atom": "N", "its_metals_(and_how_many_O_each_has)": "Zn at 2.35 Å (5 O)", "Bader_charge_e": -0.04}, {"atom": "N", "its_metals_(and_how_many_O_each_has)": "Zn at 2.25 Å (3 O)", "Bader_charge_e": -0.1}]}, "end_over_the_start_eV": {"r²SCAN": 0.87, "HSE06": 0.78, "DD-PBE0": 0.79, "HISS": 0.83, "HSE06, relaxed": 0.78}, "barrier_eV": {"r²SCAN": 1.13, "HSE06": 1.06, "DD-PBE0": 1.07, "HISS": 1.08, "HSE06, relaxed": 1.06}, "barrier's_range_across_methods": {"eV": 0.07, "percent_of_their_mean": 6}, "zero-point_change_eV": -0.01, "rates": {"100 °C": {"prefactor_THz": 5.4, "log10_of_the_rate_per_second": {"r²SCAN": -2.5, "HSE06": -1.7, "DD-PBE0": -1.7, "HISS": -1.8, "HSE06, relaxed": -1.6}, "range_in_decades": 0.9}, "250 °C": {"prefactor_THz": 5.4, "log10_of_the_rate_per_second": {"r²SCAN": 1.8, "HSE06": 2.5, "DD-PBE0": 2.4, "HISS": 2.4, "HSE06, relaxed": 2.5}, "range_in_decades": 0.6}, "400 °C": {"prefactor_THz": 5.4, "log10_of_the_rate_per_second": {"r²SCAN": 4.3, "HSE06": 4.8, "DD-PBE0": 4.7, "HISS": 4.7, "HSE06, relaxed": 4.8}, "range_in_decades": 0.5}}}], "barriers_of_the_other_hops_that_were_found,_in_r²SCAN_at_the_lower_cutoff_eV": [1.43], "notes": ["While its hops were searched, it settled 0.45 eV under the first search's lowest form, in r²SCAN, and they start from there."]}], "note_on_the_runs": "A run of rough relaxations has up to four, with the time of all and the steps of the longest.", "run_times": ["rough r²SCAN relaxations of a search, in our DFT code, 12 runs (155 atoms): 337 to 904 s each on 4 vCPUs (AMD EPYC, Intel Xeon).", "rough r²SCAN bands, with their saddles and descents, in our DFT code, 30 runs (155 atoms): 163 to 7,937 s each on 4 vCPUs (AMD EPYC, Intel Xeon).", "r²SCAN saddle search and single point, in our DFT code (155 atoms): 191 s on 8 vCPUs (AMD EPYC).", "single points in HSE06, DD-PBE0, HISS, with the search for lower states, in our DFT code, 2 runs (155 atoms): 35 to 37 s each on one H100.", "HSE06 saddle search and single point, in our DFT code (155 atoms): 26 s on one H100.", "r²SCAN relaxation and single point, in our DFT code (155 atoms): 152 s on 8 vCPUs (AMD EPYC).", "HSE06 relaxation and single point, in our DFT code (155 atoms): 20 s on one H100.", "the whole cell's rough r²SCAN force constants, by finite differences, in our DFT code, 2 runs (155 atoms): 154 to 155 s each on one H100."]}